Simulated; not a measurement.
{"series": "Pairs of an interstitial N with a defect between the sites in silicon, at the charge -1", "what_changes": "the partner", "about": "These values are gathered from the members' own records, and the series may have further members that aren't given here. A pair of members is compared in the methods that have both. The methods disagree on it if two put it in opposite orders, each by more than any stated margin, and it's otherwise too close to tell if one is within that margin. Signs are counted likewise. A percentage is null where the mean size is within the margin. Agreement between methods doesn't show that they're right.", "quantities": [{"quantity": "the relaxation volume with the Fermi level tied to the valence band's edge, in Å³", "methods_and_checks": ["Plane-wave PAW DFT, from supercells' stresses, with each method on its own lattice. Against measurements, and as a share of their mean size, HSE06 missed the volumes of 12 dopants in Si, Ge, GaAs and diamond by 20% on average, the pressure shifts of 16 levels in Si, Ge, GaAs and InP by 19%, and the traceless dipoles of 6 defects in Si and diamond by 26%, with every clear sign right. Most of those levels' shifts are largely the band's own. No other host was checked, and so no oxide or nitride."], "members": [{"member": "an interstitial C", "HSE06": 15.5, "DD-r²SCAN": 15.4, "r²SCAN": 15.3}, {"member": "an interstitial O", "HSE06": 11.9, "DD-r²SCAN": 11.8, "r²SCAN": 11.6}], "agreement": {"margin": 0.7, "all methods": {"on_each_member's_sign": {"agree": 2, "disagree": 0}, "on_each_pair's_order": {"agree": 1, "disagree": 0}}, "DD-r²SCAN against HSE06": {"on_each_member's_sign": {"agree": 2, "disagree": 0}, "on_each_pair's_order": {"agree": 1, "disagree": 0}, "mean_difference": -0.1, "mean_absolute_difference_as_percent_of_the_mean_size": 0.7, "mean_absolute_difference_in_changes_between_members_as_percent_of_their_mean_size": 0.0}, "r²SCAN against HSE06": {"on_each_member's_sign": {"agree": 2, "disagree": 0}, "on_each_pair's_order": {"agree": 1, "disagree": 0}, "mean_difference": -0.25, "mean_absolute_difference_as_percent_of_the_mean_size": 1.8, "mean_absolute_difference_in_changes_between_members_as_percent_of_their_mean_size": 2.8}}}]}